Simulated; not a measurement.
{"material": "Pm-3m YbIn(110) on R-3c LaAlO₃(11-20)", "family": "metals on semiconductors and insulators", "design": {"substrate": "LaAlO3", "film": "YbIn", "fit": 1}, "method": "One abrupt interface between two stoichiometric slabs in vacuum, at 0 K, with the film strained to the substrate. Indices are on the axes of each space group's standard setting. Each crystal was relaxed beforehand in r²SCAN+rVV10 in VASP. The learned potential PET-MAD ranked its faces and endings, and with D3 chose the arrangement, and but for magnetic metals and some other magnets set the film's thinning and inner displacements and each slab's far face, which DFT holds as they are. r²SCAN+rVV10 in our DFT code (PAW, 480 eV, dipole correction) relaxed up to 6 Å on each side of the interface, and the same atoms of each slab alone, for up to three pairs of endings. The values are those of the pair with the highest work of separation less the cost of its two cuts, which is the potential's less what the bare slabs gain in DFT. Band edges are those of the unstrained bulk crystals in HSE06, plus any spin–orbit shift from r²SCAN in VASP, lined up by the atoms' potentials in each slab's middle, and followed to the interface along any field there.", "check_against_measurements": {"summary": "The barriers were compared with published measurements on 249 pairs, whatever face was measured and with a pair's two barriers related by its measured gap, and were 0.45 eV off for electrons and 0.53 for holes (root mean square), with the largest misses on wide gaps. Their differences between two substrates under one metal beat predicting none, though for electrons only narrowly without the gaps of over 5 eV, but those between two metals on one substrate didn't: they were 0.44 eV off against 0.38, though 70% of those measured at 0.2 eV or more had the right sign. The works were compared with those of 62 pairs, mostly from liquid drops on ceramics or glass and then raised by 28% (the median by which the solid metals' calculated surface energies exceed their liquids' measured surface tensions), and were 0.76 J/m² too high on average, most of all on nitrides, SiC and diamond, and their differences were worse than predicting none (1.04 against 0.54 J/m²). The dipole is unchecked. Where two metals' barriers were calculated to differ by 0.65 eV or more, the measured difference was typically a third of that, so a ranking of metals is the calculation's, and may not hold in real contacts. The 25 electron barriers that were calculated at 0.6 eV or less, with 1.5 eV or more for holes, were 0.5 eV too low on average. About a fifth of the library was added after this comparison: most of its magnets, ordered alloys and semimetals, every crystal of over 24 atoms, and those with Pr, Nd or a noble gas. Eleven electron barriers with those metals, seven of them Cr's, were then 0.77 eV off, or 0.43 without Cr on BN, which was 2.2 eV too low. Three more were stopped unfinished.", "properties": {"electron barrier": {"bar": "missed, with an error in a change of substrate of 0.63 eV, against a bar of 0.40 and 1.31 for predicting no change", "least_change_taken_as_resolved": "0.65 eV"}, "hole barrier": {"bar": "missed, with an error in a change of substrate of 0.80 eV, against a bar of 0.40 and 1.71 for predicting no change", "least_change_taken_as_resolved": "0.8 eV"}}, "failed": {"a barrier's change between two metals on one substrate": "an error of 0.44 eV, against a bar of 0.40 and 0.38 for predicting no change", "work of separation": "an error in a change of 1.04 J/m², against a bar of 0.45 and 0.54 for predicting no change"}}, "known_limit": "Against measurements of liquid metals on crystals with a gap, this method's works of separation did worse than predicting no change. They are those of ideal, clean faces, and can be many times the measured ones, above all on diamond, SiC and nitrides.", "warnings": ["Nothing tests how far the two crystals would react in time, or whether this interface could be grown. Other faces, endings or oxygen contents can give very different values."], "caution": "Some of these results are doubtful; see the notes after them.", "substrate": {"formula": "LaAlO3", "space_group": "R-3c", "lattice_lengths_A": [5.35, 5.35, 13.066], "face": "(11-20)", "cells_in_the_ending": 1, "outer_planes_before_relaxing": "O₂, La₂Al₂O at 1.4 Å, O at 1.6 Å, O₄ at 2.8 Å (the cut goes through a plane of O₄, and leaves it partly filled, with O₂)", "on_the_relaxed_bare_face": "each element's outermost atom lies at a depth of 0.0 Å for O, 0.9 Å for La and 1.1 Å for Al", "hse06_gap_eV": 5.24, "r2scan_rvv10_gap_without_spin_orbit_coupling_eV": 4.34, "spin_orbit_coupling_included": true, "bare_ionisation_energy_eV": 7.44, "bare_electron_affinity_eV": 2.19}, "film": {"formula": "YbIn", "space_group": "Pm-3m", "lattice_lengths_A": [3.741, 3.741, 3.741], "face": "(110)", "cells_in_the_ending": 1, "outer_planes_before_relaxing": "YbIn, YbIn at 2.6 Å", "on_the_relaxed_bare_face": "each element's outermost atom lies at a depth of 0.0 Å for Yb and 0.0 Å for In", "note": "The lattice lengths are the unstrained crystal's, and the bare levels the strained film's.", "bare_work_function_eV": 3.72}, "fit": "2 cells of YbIn(110) on 1 of LaAlO₃(11-20), with [1-10] along [1-10-1], in 40.4 Å² and 90 atoms; the film is strained by +1.1% and +0.8% in the plane and −0.3% along its normal", "values": {"electron_barrier_eV": 0.74, "hole_barrier_eV": 4.51, "work_of_separation_J_per_m2": 1.98, "shortest_distance_across_A": 2.36, "interface_dipole_eV": 0.79}, "standard_errors": {}, "definitions": {"electron_barrier_eV": "The substrate's conduction edge less the Fermi level.", "hole_barrier_eV": "The Fermi level less the substrate's valence edge.", "work_of_separation_J_per_m2": "The energy to part the interface into two relaxed slabs, with the film still strained.", "shortest_distance_across_A": "The shortest distance between an atom of the substrate and one of the film.", "interface_dipole_eV": "How far joining raises the film's levels against the substrate's, from where a common vacuum level puts them."}, "search": ["the learned potential PET-MAD, with D3's dispersion, relaxed 30 placings of 3 pairs of endings, and has a work of separation of 1.98 J/m² for this one", "LaAlO₃ ends, before relaxing and in one cell of its face, in O₂, La₂Al₂O at 1.4 Å, O at 1.6 Å, O₄ at 2.8 Å (the cut goes through a plane of O₄, and leaves it partly filled, with O₂)", "YbIn ends, before relaxing and in one cell of its face, in YbIn, YbIn at 2.6 Å", "the potential has no spin, and was given Ca in place of Yb"], "other_endings": ["in the same DFT with LaAlO₃ ending in O₂, La₂Al₂O at 1.2 Å, O at 1.4 Å, O₄ at 2.6 Å (the cut goes through a plane of O₄, and leaves it partly filled, with O₂), which ranks 0.21 J/m² behind: electron barrier 0.65 eV, hole barrier 4.59 eV, dipole +0.77 eV and work of separation 1.62 J/m², with a bare ionisation energy of 7.54 eV for LaAlO₃ and In–O nearest across (its joined cell's furthest atom, of Yb, moved 0.40 Å)", "in the same DFT with LaAlO₃ ending in another arrangement of the same planes, which ranks 0.24 J/m² behind: electron barrier 0.66 eV, hole barrier 4.58 eV, dipole +0.66 eV and work of separation 1.69 J/m², with a bare ionisation energy of 7.64 eV for LaAlO₃ and In–O nearest across (its joined cell's furthest atom, of Yb, moved 0.38 Å)"], "bonding": "shortest distance across 2.36 Å (Yb–O, the film's atom first); contacts within 1.17 times their covalent radii and 0.7 Å of both atoms' shortest: Yb–O 14.9 per nm² at 2.36–2.61 Å", "structure": {"cell_A": [[5.339, 0.0, 0.0], [-0.02, 7.558, 0.0], [0.0, 0.0, 44.8]], "symbols": "O O O La La Al Al O O O O O O La La Al Al O O O O O O La La Al Al O O O O O O La La Al Al O O O O O O La La Al Al O O O O O O La La Al Al O O O O O O La La Al Al O O O Yb In Yb In Yb In Yb In Yb In Yb In Yb In Yb In Yb In Yb In", "substrate_atoms": 70, "positions_from_the_learned_potential_A": [[1.66, 0.02, 7.01], [1.63, 3.77, 7.06], [5.16, 5.68, 7.86], [2.6, 5.68, 7.98], [2.6, 1.9, 8.0], [0.15, 7.53, 8.1], [0.14, 3.81, 8.13], [5.23, 1.88, 8.03], [3.91, 3.82, 9.21], [1.24, 7.45, 9.53], [3.96, 7.52, 9.29], [1.19, 3.87, 9.6], [2.65, 1.89, 10.6], [5.32, 1.88, 10.73], [5.28, 5.69, 10.75], [2.67, 3.77, 10.72], [2.66, 0.01, 10.72], [2.71, 5.67, 10.84], [1.33, 0.09, 12.08], [4.09, 3.67, 11.97], [1.44, 3.69, 12.19], [4.0, 0.1, 12.07], [5.32, 5.67, 13.25], [2.65, 5.67, 13.4], [2.66, 1.89, 13.4], [5.32, 7.56, 13.4], [5.33, 3.78, 13.4], [5.33, 1.89, 13.55], [3.92, 3.89, 14.66], [1.39, 7.45, 14.66], [4.06, 7.45, 14.81], [1.25, 3.89, 14.81], [2.66, 1.89, 15.93], [5.33, 1.89, 16.08], [5.32, 5.67, 16.08], [2.66, 3.78, 16.08], [2.65, 7.56, 16.08], [2.65, 5.67, 16.23], [1.26, 0.11, 17.34], [4.07, 3.67, 17.34], [1.4, 3.67, 17.49], [3.93, 0.11, 17.49], [5.32, 5.67, 18.6], [2.65, 5.67, 18.75], [2.66, 1.89, 18.75], [5.32, 7.56, 18.75], [5.33, 3.78, 18.75], [5.33, 1.89, 18.9], [3.98, 3.85, 20.1], [1.37, 7.48, 20.04], [4.06, 7.48, 20.2], [1.29, 3.86, 20.14], [2.68, 1.89, 21.38], [5.32, 1.9, 21.39], [5.32, 5.67, 21.4], [2.64, 3.79, 21.43], [2.64, 7.55, 21.43], [2.66, 5.67, 21.53], [1.25, 0.04, 22.68], [3.94, 3.74, 22.86], [1.3, 3.73, 22.75], [3.89, 0.04, 22.92], [5.24, 5.67, 24.08], [2.63, 5.67, 24.07], [2.64, 1.89, 24.06], [0.01, 0.01, 24.07], [0.01, 3.77, 24.09], [5.26, 1.89, 24.18], [1.3, 7.54, 25.35], [1.29, 3.81, 25.39], [0.45, 5.67, 37.79], [3.14, 0.0, 37.48], [3.12, 5.67, 34.81], [0.47, 0.0, 35.06], [0.45, 5.67, 32.18], [3.14, 0.0, 32.18], [3.27, 5.67, 29.54], [0.64, 0.0, 29.38], [0.43, 5.68, 26.59], [3.21, 7.56, 26.94], [0.46, 1.89, 37.79], [3.13, 3.78, 37.48], [3.13, 1.89, 34.81], [0.46, 3.78, 35.06], [0.46, 1.89, 32.18], [3.13, 3.78, 32.18], [3.28, 1.89, 29.54], [0.63, 3.78, 29.39], [0.44, 1.89, 26.58], [3.22, 3.78, 26.93]], "relaxed_positions_A": [[1.66, 0.02, 7.01], [1.63, 3.77, 7.06], [5.16, 5.68, 7.86], [2.6, 5.68, 7.98], [2.6, 1.9, 8.0], [0.15, 7.53, 8.1], [0.14, 3.81, 8.13], [5.23, 1.88, 8.03], [3.91, 3.82, 9.21], [1.24, 7.45, 9.53], [3.96, 7.52, 9.29], [1.19, 3.87, 9.6], [2.65, 1.89, 10.6], [5.32, 1.88, 10.73], [5.28, 5.69, 10.75], [2.67, 3.77, 10.72], [2.66, 0.01, 10.72], [2.71, 5.67, 10.84], [1.33, 0.09, 12.08], [4.09, 3.67, 11.97], [1.44, 3.69, 12.19], [4.0, 0.1, 12.07], [5.32, 5.67, 13.25], [2.65, 5.67, 13.4], [2.66, 1.89, 13.4], [5.32, 7.56, 13.4], [5.33, 3.78, 13.4], [5.33, 1.89, 13.55], [3.92, 3.89, 14.66], [1.39, 7.45, 14.66], [4.06, 7.45, 14.81], [1.25, 3.89, 14.81], [2.66, 1.89, 15.93], [5.33, 1.89, 16.08], [5.32, 5.67, 16.08], [2.66, 3.78, 16.08], [2.65, 7.56, 16.08], [2.65, 5.67, 16.23], [1.26, 0.11, 17.34], [4.07, 3.67, 17.34], [1.4, 3.67, 17.49], [3.93, 0.11, 17.49], [5.32, 5.67, 18.6], [2.65, 5.67, 18.75], [2.66, 1.89, 18.75], [5.32, 7.56, 18.75], [5.33, 3.78, 18.75], [5.33, 1.89, 18.9], [3.96, 3.87, 20.06], [1.41, 7.47, 19.99], [4.08, 7.46, 20.19], [1.28, 3.88, 20.12], [2.68, 1.89, 21.31], [5.32, 1.9, 21.42], [5.32, 5.66, 21.43], [2.64, 3.79, 21.43], [2.64, 7.55, 21.43], [2.66, 5.67, 21.54], [1.21, 0.07, 22.62], [3.97, 3.72, 22.81], [1.3, 3.7, 22.73], [3.89, 0.06, 22.91], [5.27, 5.67, 24.04], [2.69, 5.66, 24.13], [2.7, 1.9, 24.15], [0.03, 0.01, 24.05], [0.03, 3.77, 24.07], [5.28, 1.89, 24.19], [1.32, 7.53, 25.32], [1.29, 3.82, 25.38], [0.69, 5.67, 37.77], [3.37, -0.0, 37.46], [3.36, 5.67, 34.79], [0.71, 0.0, 35.05], [0.69, 5.67, 32.16], [3.38, 0.0, 32.16], [3.13, 5.67, 29.54], [0.47, 0.0, 29.39], [0.47, 5.68, 26.59], [3.34, 7.55, 27.02], [0.7, 1.89, 37.77], [3.36, 3.78, 37.46], [3.37, 1.89, 34.79], [0.7, 3.78, 35.05], [0.7, 1.89, 32.16], [3.37, 3.78, 32.16], [3.14, 1.89, 29.52], [0.46, 3.78, 29.38], [0.48, 1.89, 26.59], [3.34, 3.79, 27.01]], "largest_force_eV_per_A": 0.017}, "notes_on_the_results": {"warnings": ["LaAlO₃'s bare levels, and so the dipole, are those of its partly filled plane, and may be far from a real surface's. So may the line-up, where the crystals hardly bond."]}, "run_times": ["structure search with the learned potential PET-MAD and D3 (90 atoms): 265 s on 16 vCPUs (Intel Xeon).", "r²SCAN+rVV10 potentials and edges of a bulk crystal in our DFT code (10 atoms): 9 s on 16 vCPUs (Intel Xeon).", "HSE06 band edges of a bulk crystal in our DFT code (10 atoms): 6 s on 16 vCPUs (AMD EPYC).", "r²SCAN+rVV10 relaxation of a slab in our DFT code, 4 runs (20 to 90 atoms): 336 to 2,992 s each on 16 vCPUs (AMD EPYC, Intel Xeon).", "r²SCAN+rVV10 single point of a slab in our DFT code, 4 runs (20 to 90 atoms): 167 to 662 s each on 16 vCPUs (Intel Xeon).", "r²SCAN+rVV10 relaxation of a slab in our DFT code, 3 runs (70 atoms): 42 to 89 s each on 16 vCPUs (AMD EPYC, Intel Xeon).", "r²SCAN+rVV10 single point of a slab in our DFT code, 3 runs (70 atoms): 40 to 96 s each on 16 vCPUs (AMD EPYC, Intel Xeon)."]}